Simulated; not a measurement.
{"formula": "CsMgAsO4", "space_group": "R-3", "property": "Bader charges", "method": {"name": "r²SCAN, with Bader's analysis of the density", "program": "our DFT code", "known_error": "In our tests on over 100 crystals, our DFT code's and VASP's mean charges of an element differed by 0.01 e in the median, and by about 0.3 e at most, in perchlorates, where our DFT code's match a calculation with all the electrons."}, "notes": ["Sites are numbered by element in the order of the structure's list, and are given only where an element's atoms differ by 0.05 e or more.", "A Bader charge is not an oxidation state: in a salt it's usually smaller, and in an alloy it also counts how the atoms share the space.", "Our own script averages the atoms' charges, and gives any maximum of the density on a bond between two like atoms of a non-metal or metalloid to those atoms.", "The remaining notes are on the crystal's structure and ground state.", "The gap in r²SCAN is typically 20 to 30% too narrow, by our tests."], "values": {"mean_charges_e": {"Cs": 0.87, "Mg": 1.77, "As": 2.8, "O": -1.36}, "charges_of_unlike_sites_e": {"O1": -1.3, "O2": -1.38}, "mean_basin_volumes_Å3": {"Cs": 35.2, "Mg": 4.7, "As": 7.6, "O": 15.8}}, "structure": {"cell": {"a": 5.099, "c": 31.198}, "sites": [["Cs", "6c", 0, 0, 0.2105], ["Mg", "6c", 0, 0, 0.3351], ["As", "6c", 0, 0, 0.0548], ["O", "6c", 0, 0, 0.1084], ["O", "18f", 0.0057, 0.3206, 0.9627]], "relaxed_in": "r²SCAN", "starting_structure": "a guess, made by putting other elements into another crystal's structure, and relaxing or resizing it with learned potentials"}, "ground_state": {"method": "r²SCAN", "program": "our DFT code", "energy_above_hull_meV_per_atom": 0, "magnetic_order": "none"}, "notes_on_the_results": {"notes": ["The basins leave out 6% of the cell, where the density is under 0.001 electrons per bohr³."]}, "run_times": {"this_property": ["Our DFT code, r²SCAN single point with Bader charges (14 atoms, 200 k-points): 24 s on 4 vCPUs (Intel Xeon)."]}}